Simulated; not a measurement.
{"reaction": "ReF6 + SiH2 → Re(SiH2F)F5", "what": "Insertion in the gas: SiH2 inserts into the Re–F bond.", "about": "One reaction of two uncharged molecules in the gas. The first is a precursor for atomic layer or chemical vapour deposition, a fragment of one or the product of its earlier exchanges, and the other a co-reactant, etchant, by-product or radical that it may meet. Such reactions run where doses overlap, and are only analogues of those on a surface. The reaction was listed by rule, so the same pair may react faster in another way, and its molecules may never have been made. Each is taken as a monomer, though some, such as BH3 and many of Al's, dimerise. Formulas show which atoms are joined, and no multiple bonds.", "method": {"program": "PySCF 2.15.1, in Gaussian basis sets with density fitting. Elements beyond Kr have scalar-relativistic core potentials, and lighter ones no relativity.", "search": "The learned potential OrbMol-v2 searched each molecule's shapes, conformers and spins. It sought the path from random guesses with the bonds half made, and by drawing the free molecules together, and followed each saddle down on both sides. Isomers of one complex are taken to interconvert freely.", "structures": "The lowest few forms of each molecule and the lowest path's saddles were relaxed in ωB97X-D3(BJ), in def2-TZVP with def2-SVP on C and H. So were that path's intermediates, and the reactants' complex and the deepest one where the potential binds them by over 34 kJ/mol, in one whole spin. That functional also gave the harmonic vibrations (by finite differences), the dipoles, the Mayer bond orders and the Hirshfeld charges, whose free atoms are spherical, spin-restricted Hartree–Fock ones."}, "no_result": "No minimum was found in which Re(SiH2F)F5 stays as it's written. In ωB97X-D3(BJ) the lowest of its 2 starts relaxed to a form in which a new F–Si bond has formed. So no path was sought.", "run_times": ["search over shapes, conformers and spins, with the learned potential OrbMol-v2, 3 runs (3 to 10 atoms): 13 to 47 s each on 4 vCPUs (AMD EPYC, Intel Xeon).", "ωB97X-D3(BJ) relaxations and vibrations, and single points in four functionals, in PySCF (7 atoms): 1,198 s on 16 vCPUs (AMD EPYC).", "ωB97X-D3(BJ) relaxations and vibrations, and single points in four functionals, in PySCF (3 atoms): 13 s on 4 vCPUs (AMD EPYC).", "ωB97X-D3(BJ) relaxations and vibrations, and single points in four functionals, in PySCF (10 atoms): 1,484 s on 8 vCPUs (AMD EPYC)."]}